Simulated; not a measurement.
{"formula": "LaCoPdAs2", "space_group": "P4/nmm", "property": "orbital make-up of the electronic states", "method": {"name": "r²SCAN, with Löwdin's projections of the states", "program": "our DFT code", "known_error": "In our tests on 61 crystals, our DFT code and VASP agreed within 0.05 eV on a centre and 1 point on a share nine times in ten, but another choice of orbitals often changes a share by 10 to 60% of itself, and typically moves a centre by 0.1 eV, or by 0.3 for an early metal's d and 0.7 for a metal's p."}, "notes": ["Our DFT code projects the states on free atoms' orbitals, made orthogonal by Löwdin's method, and our own script averages over energy, so counts and shares are approximate.", "A shell's centre is the mean energy of the middle 80% of its filled states, over all its element's atoms, and its marks are the means around their 10% and 90% points. Its count includes its share of the bonds, so a formally empty shell has one too.", "Energies are from the Fermi level, and states are counted down to −12 eV, or −17 for La 5d, As 4s and As 4p. A shell may have gaps between its marks, so its centre is a mean and needn't be a level. Weight in a distant band can pull a mark far out, and the centre too.", "Densities of states are of both spins, and are converged to about 5%, except beside narrow peaks and in dips. Those at the Fermi level are averaged over about 0.1 eV, so beside a steep edge they take in its tail.", "The rest of the states lies in shells that aren't named, such as most elements' outer s, or in no orbital, as between the atoms. Most metals' empty p shells aren't projected on, so their neighbours' counts and shares take in part of that weight.", "The d shell of La is wide enough to take in part of the neighbours' states, so its weight in the filled states and at the Fermi level can be too high.", "The f shell of La is empty in the free atom, so its count is mixed in from other states, and its weight in the filled states and at the Fermi level depends much on the projection."], "values": {"filled_shells": {"La 5d": {"electrons_per_atom": 2.2, "centre_eV": null, "lower_mark_eV": null, "upper_mark_eV": -0.6}, "La 4f": {"electrons_per_atom": 0.2, "centre_eV": -2.0, "lower_mark_eV": -5.5, "upper_mark_eV": -0.3}, "Co 3d": {"electrons_per_atom": 8.0, "centre_eV": -1.76, "lower_mark_eV": -3.9, "upper_mark_eV": -0.7}, "Pd 4d": {"electrons_per_atom": 9.3, "centre_eV": -3.12, "lower_mark_eV": -4.8, "upper_mark_eV": -1.3}, "As 4s": {"electrons_per_atom": 1.5, "centre_eV": -11.55, "lower_mark_eV": -12.6, "upper_mark_eV": -7.4}, "As 4p": {"electrons_per_atom": 3.6, "centre_eV": -3.83, "lower_mark_eV": -5.9, "upper_mark_eV": -1.0}}, "states_at_the_fermi_level_per_eV_per_atom": 0.4, "mean_states_per_eV_per_atom_in_ranges_from_the_fermi_level": {"−1.5 to 0 eV": 0.89, "−0.3 to 0 eV": 0.46, "0 to 0.3 eV": 0.44, "0 to 1.5 eV": 0.38}, "shares_at_the_fermi_level_percent": {"Co 3d": 30, "As 4p": 26, "Pd 4d": 17, "La 5d": 14, "La 4f": 4, "As 4s": 3, "the rest": 6}, "states_at_the_fermi_level_per_eV_per_atom_of_its_element": {"La 5d": 0.29, "La 4f": 0.083, "Co 3d": 0.6, "Pd 4d": 0.34, "As 4s": 0.029, "As 4p": 0.26}}, "structure": {"origin_choice": 2, "cell": {"a": 4.311, "c": 9.621}, "sites": [["La", "2c", 0.25, 0.25, 0.2575], ["Co", "2c", 0.25, 0.25, 0.6027], ["Pd", "2a", 0.75, 0.25, 0], ["As", "2b", 0.75, 0.25, 0.5], ["As", "2c", 0.25, 0.25, 0.8461]], "relaxed_in": "r²SCAN", "starting_structure": "a guess, made by putting other elements into another crystal's structure, and relaxing or resizing it with learned potentials"}, "ground_state": {"method": "r²SCAN", "program": "our DFT code", "energy_above_hull_meV_per_atom": 0, "magnetic_order": "none"}, "notes_on_the_results": {"notes": ["Part of La 5d lies far down, among the s bands, which pull its lower mark down to −9.5 eV, and can pull its centre too, which comes out at −3.08 eV, so neither is given as a value.", "Within 1.5 eV of the Fermi level the density of states, per eV and atom and averaged over about 0.1 eV, is highest (1.61) at the lower end of that range. Within 1.5 eV of the Fermi level it is lowest (0.26) at +1.45 eV."]}, "run_times": {"this_property": ["Our DFT code, r²SCAN single point with density of states (10 atoms, 256 k-points, 1,575-point k-mesh for the density of states): 19 s on 16 vCPUs (AMD EPYC)."]}}